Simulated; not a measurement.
{"formula": "CaN", "space_group": "C2/m", "property": "surface energy and band edges", "of": {"face": "(1 0 0)", "terminations": ["Ca, with Ca at 0.17 Å and N at 1.21 Å beneath it as cut", "N, with N at 0.60 Å beneath it as cut"]}, "method": {"name": "r²SCAN on a slab, with HSE06 for the band edges that are marked so", "program": "dft"}, "notes": ["The cut breaks 22.5 Ca–N (2.41 to 2.78 Å) bonds per nm², for the two new faces together.", "The slab's two sides differ, so its energy and stress are their means, and any pair of numbers is in the order of the terminations.", "The slab is bare and stoichiometric. A learned potential (PET-OMat) chose its cut and starting positions, from which r²SCAN relaxed it, with its middle held.", "The remaining notes are on the crystal's structure and ground state.", "r²SCAN can choose the wrong magnetic order, or give one to a crystal that really has none."], "caution": "Some of these results are doubtful; see the notes after them.", "structure": {"cell": {"a": 12.659, "b": 3.552, "c": 6.264, "beta": 94.73}, "sites": [["Ca", "4i", 0.1455, 0, 0.4135], ["Ca", "4i", 0.3414, 0, 0.1143], ["N", "4i", 0.2589, 0, 0.7522], ["N", "4i", 0.4761, 0, 0.4093]], "relaxed_in": "r²SCAN", "starting_structure": "a guess, made by putting other elements into another crystal's structure, and relaxing or resizing it with learned potentials", "slab": {"atoms": 48, "thickness_A": 18.9, "surface_cell": {"a": 7.1, "b": 7.2, "gamma": 119.6}}}, "values": {"mean_surface_energy_J_per_m2": null, "ionisation_energy_eV": null, "electron_affinity_eV": null}, "ground_state": {"method": "r²SCAN", "program": "dft", "energy_above_hull_meV_per_atom": 0, "magnetic_order": "antiferromagnetic"}, "notes_on_the_results": {"notes": ["The slab, or the cell that it's set against, may not have kept the crystal's state of spins and orbitals, since the slab has under a quarter of that cell's gap. So its figures are unreliable, and none is given as a value.", "The remaining notes are on the crystal's structure and ground state.", "Where a spin is spread over several atoms, as here, the gap in r²SCAN was typically about half of HSE06's in our tests."], "on_the_method": {"known_error": "None applies, since it gives no value."}}, "run_times": {"this_property": ["The learned potential PET-OMat, first guess at the structure, which DFT may not use (16 atoms): 8 s on 4 vCPUs (Intel Xeon).", "The learned potential PET-OMat, screening and relaxations of candidate slabs, 3 runs (at most 96 atoms): from 59 s (1 face) to 6.1 min (14 faces) on 16 vCPUs (AMD EPYC), summing to 8.4 min.", "r²SCAN single point, 18 runs (spin-polarised): from 11 s (16 atoms, 96 k-points) to 13 min (48 atoms, 64 k-points, cell with vacuum) on 16 vCPUs (AMD EPYC), summing to 46 min.", "r²SCAN relaxation in a fixed cell, 10 runs (spin-polarised, cell with vacuum): from 40 s (32 atoms, 16 k-points, 6 steps) to 7.9 min (48 atoms, 30 k-points, 7 steps) on 16 vCPUs (AMD EPYC), summing to 31 min.", "HSE06 single point with band energies (16 atoms, 36 k-points, bands at 6 k-points, spin-polarised): 32 s on 16 vCPUs (AMD EPYC).", "r²SCAN single point with band energies, 4 runs (spin-polarised): from 8 s (16 atoms, 36 k-points, bands at 1 k-point) to 3.3 min (64 atoms, 16 k-points, bands at 20 k-points, cell with vacuum) on 16 vCPUs (AMD EPYC), summing to 4.8 min.", "HSE06 single point, 4 runs (spin-polarised, cell with vacuum): from 1.9 min to 3.3 min (both of those: 32 atoms, 9 k-points) on 16 vCPUs (AMD EPYC), summing to 11 min.", "Together these used 27 vCPU-hours.", "These runs were for 4 cuts of its faces together."]}}